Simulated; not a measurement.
{"interface": "coincidence interface of Si-terminated CoSi2(111) with Si-terminated 3C-SiC(111)", "series": ["Clean interfaces of Si-terminated CoSi2(111) with liners and caps", "Clean interfaces of conductors with Si-terminated 3C-SiC(111)"], "method": "Plane-wave PAW r²SCAN in our DFT code, at 0 K, with a smooth cutoff centred on 510 eV. The cell is a superlattice of 212 atoms and 110 Å², with no vacuum. The wire, CoSi2, has its own lattice, and its partner is strained to fit. The atoms and the period were relaxed with 2×2 k-points in the plane and 0.25 eV of Gaussian smearing. The works are from single points with 4×4 k-points and 0.2 eV, extrapolated to no smearing, each with a search for lower electronic states, magnetic ones included. The superlattice's k-points are staggered along z on purpose, for which our DFT code can warn of an asymmetric mesh. A parted cell has 13 Å of vacuum and a dipole correction, and was shaken and relaxed, with the atoms at the superlattice's second interface held. No reconstruction of a bare face was searched for. r²SCAN+rVV10, PBEsol and RPBE are single points on those structures, scaled to their own volumes of CoSi2.", "search": "The learned potentials PET-MAD-XS and PET-MAD proposed forms of a slab, in three independent searches. They made 96 relaxations and 160 short anneals, over translations of one crystal and over the number of CoSi2 formula units at the interface. DFT's low forms then had 4 anneals of 20 ps on another learned potential. The orientation and the partner's termination were chosen, and not searched. The interface was kept sharp, so mixing and reaction weren't tried. The wire's termination was chosen too, and it kept its formula, though a real interface may be richer in one of its elements. r²SCAN relaxed 8 of the forms. The lowest (on the finer mesh, where several were close), or a more symmetric one within 0.03 eV of it, was closed into the superlattice, whose second interface is as cut. That was relaxed again when shaken. Nothing there was over 0.05 eV lower.", "known_errors": "On the same structures of nine interfaces with small repeats and no magnetic metal, two of them with compound wires, VASP's r²SCAN (with rVV10 for one), on other k-points, gave works of separation within 0.05 J/m², and within 1.4%, of our DFT code's. In 12 interfaces with elemental wires that were drawn at random, and in five on SiO2, further anneals of twice the length, from another seed, found no form over 0.05 eV lower. No conductor's thickness was tested. A real liner is often amorphous, off its formula, oxidised or mixed with the wire, and a small cell has no widely spaced misfit dislocations.", "lab_check": "This sort missed its lab check, of works of adhesion. Differences between pairs were off by 1.35 J/m², or 143% of their measured size. Ours was the weakest of the one to three interfaces that we calculated for a pair. Those are at 0 K, and their bare faces can be far more reactive than real ones, while most measurements were made hot.", "doubts": ["Some of these results are doubtful; see the notes after them."], "works": {"about": "The work of adhesion parts the two materials, and leaves a perfect face of CoSi2. It's also the work of separation. The last work parts the wire itself, and leaves its 27 nearest atoms in the cell on the partner, in the nearest minimum.", "work_of_adhesion_J_m2": {"r²SCAN": 2.98, "r²SCAN+rVV10": 3.42, "PBEsol": 3.29, "RPBE": 2.56}, "work_of_parting_within_the_wire_J_m2": {"r²SCAN": 3.09, "r²SCAN+rVV10": 3.57, "PBEsol": 3.23, "RPBE": 2.41}, "weaker_cut_by_the_works_of_separation_and_of_parting": {"between the materials": ["r²SCAN", "r²SCAN+rVV10"], "within the wire": ["PBEsol", "RPBE"]}}, "r²SCAN": {"surface_cells_of_wire_and_partner": [9, 13], "angle_between_their_shortest_lattice_vectors_deg": 13.9, "wire_strain_percent": 0, "partner_principal_strains_percent": [1.5, 1.5], "wire_thickness_A": 12.5, "partner_thickness_A": 10.2, "wire_atoms_in_a_full_layer": 27, "wire_atoms_added_at_the_interface": 0, "wires_outer_layers": [{"atoms": 27, "spacing_from_the_partners_first_layer_A": 2.81}], "pairs_across_the_interface": {"Co-C": {"shortest_A": 3.48}, "Co-Si": {"shortest_A": 2.53, "within_2.84_A": {"pairs_per_nm2": 5.4, "mean_A": 2.58}}, "Si-C": {"shortest_A": 2.94}, "Si-Si": {"shortest_A": 2.36, "within_2.66_A": {"pairs_per_nm2": 8.2, "mean_A": 2.46}}}, "a_layer_of_the_wire": "It has 3 planes, over which its values are means. The outermost plane is 2.18 Å from the partner's first layer.", "layers": {"the wire's first layer": {"Co": {"atoms": 9, "bader_charge_e": -1.06, "range_of_heights_A": 0.42}, "Si": {"atoms": 18, "bader_charge_e": 0.46, "range_of_heights_A": 1.5}}, "the partner's first layer": {"Si": {"atoms": 13, "bader_charge_e": 2.16, "range_of_heights_A": 0.36}}, "the wire's middle": {"Co": {"atoms": 18, "bader_charge_e": -1.1}, "Si": {"atoms": 18, "bader_charge_e": 0.54}}, "the partner's middle": {"C": {"atoms": 26, "bader_charge_e": -2.85}, "Si": {"atoms": 26, "bader_charge_e": 2.85}}}, "work_functions_of_the_bare_faces_eV": {"wire": 5.28}, "sum_of_the_sizes_of_the_atoms_moments_muB": {"joined": 0.0, "parted between the materials": 12.8, "parted within the wire": 0.0}, "with_more_or_fewer_of_the_wires_atoms": {"about": "These are on the relaxations' mesh, with atoms taken from or given to bulk CoSi2. The search's slabs have only about 8 Å of the wire, with a free face, and could slide and rebuild.", "lowest_slab_found_by_atoms_added_eV": {"-3": 2.72, "0": 0.0, "+3": 2.07}}}, "structure": {"about": "The superlattice's repeat, relaxed in r²SCAN, in Å. The interface is at z = 11.31, with the wire below it, and x is the wire's [-101].", "cell": [[11.276, 0.0, 0.0], [-5.638, 9.765, 0.0], [0.0, 0.0, 22.622]], "atoms": ["Co 7.621 2.184 0.180", "Co 5.580 5.506 0.180", "Co 3.724 2.077 0.180", "Co 3.518 9.182 0.224", "Co -4.067 8.218 0.224", "Co 0.560 2.131 0.224", "Co -1.726 5.230 0.847", "Co -0.240 8.648 0.847", "Co 1.977 5.653 0.847", "Si 9.608 1.346 1.145", "Si 5.312 7.645 1.145", "Si 2.005 0.775 1.145", "Si 7.444 4.276 1.162", "Si 5.624 1.184 1.162", "Si 3.857 4.306 1.162", "Si 0.259 4.250 1.183", "Si -2.081 7.419 1.183", "Si 1.834 7.861 1.183", "Si 3.749 2.143 2.607", "Si 7.552 2.173 2.607", "Si 5.624 5.451 2.607", "Si -3.861 8.558 2.620", "Si 0.163 2.140 2.620", "Si 3.710 8.833 2.620", "Si -1.923 5.466 2.991", "Si 0.063 8.701 2.991", "Si 1.872 5.364 2.991", "Co 5.511 7.610 3.412", "Co 9.479 1.191 3.412", "Co 1.936 0.964 3.412", "Co 7.472 4.345 3.436", "Co 5.671 1.125 3.436", "Co 3.783 4.295 3.436", "Co -1.889 7.652 3.456", "Co -0.039 4.301 3.456", "Co 1.939 7.578 3.456", "Si 5.642 3.255 4.259", "Si 7.432 6.542 4.262", "Si 1.900 3.162 4.262", "Si 7.593 0.062 4.262", "Si 0.004 0.000 4.302", "Si 0.004 6.510 4.317", "Si 9.359 3.268 4.326", "Si 3.794 0.030 4.326", "Si 3.772 6.468 4.326", "Si 1.873 1.049 5.766", "Si 5.616 7.623 5.766", "Si 9.437 1.094 5.766", "Si 5.634 1.075 5.768", "Si 3.757 4.352 5.768", "Si 7.534 4.339 5.768", "Si -1.886 7.591 5.775", "Si 0.013 4.333 5.775", "Si 1.885 7.607 5.775", "Co 5.642 3.255 6.522", "Co -3.755 6.517 6.549", "Co 1.878 3.252 6.549", "Co 1.889 9.762 6.549", "Co 0.004 6.510 6.570", "Co -1.838 3.262 6.596", "Co -1.889 9.729 6.596", "Co 3.738 6.540 6.596", "Co 0.004 0.000 6.659", "Si 3.769 2.157 7.244", "Si 7.529 2.183 7.244", "Si 5.626 5.426 7.244", "Si -1.870 5.425 7.366", "Si 0.001 8.676 7.366", "Si 1.881 5.430 7.366", "Si -3.775 8.655 7.422", "Si 0.036 2.165 7.422", "Si 3.751 8.711 7.422", "Si 5.642 3.255 8.797", "Si 0.004 6.510 8.825", "Si 1.923 3.307 8.831", "Si 7.456 0.010 8.831", "Si 7.545 6.450 8.831", "Si -1.923 9.690 8.862", "Si 3.721 6.589 8.862", "Si -1.786 3.252 8.862", "Si 0.004 0.000 8.973", "Co 3.757 2.131 9.459", "Co 5.610 5.450 9.459", "Co 7.558 2.185 9.459", "Co -1.793 5.380 9.779", "Co 1.881 5.519 9.779", "Co -0.076 8.632 9.779", "Co -3.834 8.515 9.882", "Co 0.187 2.184 9.882", "Co 3.659 8.832 9.882", "Si 5.675 1.129 10.160", "Si 3.784 4.290 10.160", "Si 7.466 4.347 10.160", "Si -1.906 7.521 10.207", "Si 0.084 4.351 10.207", "Si 1.834 7.659 10.207", "Si 2.037 0.971 10.292", "Si 5.465 7.519 10.292", "Si 9.423 1.276 10.292", "Si -1.359 5.292 12.271", "Si -0.370 8.299 12.271", "Si 1.740 5.939 12.271", "Si -3.462 7.631 12.338", "Si 0.767 2.949 12.338", "Si 2.707 8.952 12.338", "Si 3.903 3.770 12.455", "Si 6.066 1.492 12.455", "Si 6.957 4.504 12.455", "Si 3.012 0.801 12.466", "Si 4.831 6.760 12.466", "Si 9.082 2.205 12.466", "Si 0.004 0.000 12.631", "C 0.004 6.510 12.923", "C 0.942 9.503 12.992", "C 2.127 4.202 12.992", "C -3.057 5.826 12.992", "C -2.124 8.815 13.009", "C 3.064 7.201 13.009", "C -0.928 3.515 13.009", "C 4.333 2.023 13.068", "C 5.229 5.005 13.068", "C 7.364 2.738 13.068", "C 9.554 0.469 13.113", "C 6.098 8.037 13.113", "C 1.273 1.260 13.113", "Si 0.004 6.510 14.845", "Si -3.026 5.785 14.904", "Si 2.147 4.249 14.904", "Si 0.891 9.497 14.904", "Si -0.889 3.520 14.905", "Si 3.040 7.233 14.905", "Si -2.140 8.779 14.905", "Si 4.335 2.012 14.956", "Si 5.218 5.009 14.956", "Si 7.372 2.746 14.956", "Si 1.292 1.267 14.991", "Si 6.095 8.016 14.991", "Si 9.538 0.482 14.991", "C -1.716 7.022 15.514", "C 0.420 4.765 15.514", "C 1.307 7.743 15.514", "C 3.470 5.496 15.544", "C 4.787 0.254 15.544", "C 8.668 4.016 15.544", "C 4.341 8.484 15.555", "C -3.874 9.279 15.555", "C -0.455 1.768 15.555", "C 2.596 2.519 15.566", "C 6.527 6.261 15.566", "C 7.802 0.986 15.566", "C 5.642 3.255 15.567", "Si 0.421 4.766 17.421", "Si -1.716 7.022 17.421", "Si 1.306 7.744 17.421", "Si -0.459 1.762 17.434", "Si -3.877 9.286 17.434", "Si 4.348 8.483 17.434", "Si 8.679 3.997 17.449", "Si 3.481 5.515 17.449", "Si 4.765 0.254 17.449", "Si 5.642 3.255 17.449", "Si 2.584 2.531 17.457", "Si 6.544 6.266 17.457", "Si 7.798 0.969 17.457", "C 0.004 0.000 17.976", "C 0.827 3.014 18.049", "C -3.436 7.545 18.049", "C 2.620 8.972 18.049", "C -1.303 5.269 18.057", "C 1.732 5.999 18.057", "C -0.418 8.262 18.057", "C 3.913 3.772 18.062", "C 6.059 1.499 18.062", "C 6.954 4.495 18.062", "C 3.026 0.797 18.082", "C 4.821 6.750 18.082", "C 9.079 2.219 18.082", "Si 0.004 0.000 19.827", "Si 3.901 3.776 19.945", "Si 6.062 1.487 19.945", "Si 6.963 4.503 19.945", "Si 0.769 2.977 19.949", "Si -3.438 7.615 19.949", "Si 2.681 8.939 19.949", "Si -1.332 5.279 19.962", "Si -0.395 8.283 19.962", "Si 1.738 5.970 19.962", "Si 9.044 2.169 20.002", "Si 2.999 0.852 20.002", "Si 4.882 6.745 20.002", "C 2.130 4.197 20.493", "C 0.944 9.508 20.493", "C -3.062 5.826 20.493", "C -0.994 3.494 20.524", "C -2.110 8.883 20.524", "C 3.115 7.154 20.524", "C 1.181 1.268 20.564", "C 9.593 0.386 20.564", "C 6.151 8.112 20.564", "C 0.004 6.510 20.604", "C 4.352 2.074 20.629", "C 5.264 4.963 20.629", "C 7.309 2.729 20.629", "Si 5.642 3.255 22.177", "Si 0.004 0.000 22.281", "Si -3.429 6.095 22.298", "Si 2.080 3.745 22.298", "Si 1.361 9.690 22.298", "Si -1.450 3.329 22.350", "Si -2.024 9.360 22.350", "Si 3.486 6.842 22.350", "Si 0.004 6.510 22.529"]}, "notes_on_the_results": {"doubts": ["For the parted cell our DFT code warned of changed_order (in r²SCAN, r²SCAN+rVV10, PBEsol and RPBE)."]}, "run_times": ["search for the interface's forms with the learned potentials PET-MAD-XS and PET-MAD, 3 runs (185 atoms): 810 to 1,231 s each on 16 vCPUs (AMD EPYC, Intel Xeon).", "r²SCAN relaxation of a bulk crystal, in our DFT code, 2 runs (8 to 12 atoms): 11 to 14 s each on 8 vCPUs (AMD EPYC).", "r²SCAN relaxation, in our DFT code, 14 runs (182 to 212 atoms): 8 to 38 s each on one H200.", "anneals by molecular dynamics, and relaxations with a learned potential, and not DFT (185 atoms): 450 s on one shared H100.", "r²SCAN single point, in our DFT code, 9 runs (185 to 212 atoms): 8 to 219 s each on one H200.", "search for the second interface's translation with the learned potential PET-MAD (212 atoms): 104 s on 8 vCPUs (AMD EPYC).", "r²SCAN+rVV10 relaxation of a bulk crystal, in our DFT code (12 atoms): 20 s on 8 vCPUs (AMD EPYC).", "r²SCAN+rVV10 single point, in our DFT code, 3 runs (212 atoms): 38 to 80 s each on one H200.", "PBEsol relaxation of a bulk crystal, in our DFT code (12 atoms): 17 s on 8 vCPUs (AMD EPYC).", "PBEsol single point, in our DFT code, 3 runs (212 atoms): 23 to 54 s each on one H200.", "RPBE relaxation of a bulk crystal, in our DFT code (12 atoms): 17 s on 8 vCPUs (AMD EPYC).", "RPBE single point, in our DFT code, 3 runs (212 atoms): 24 to 58 s each on one H200."]}